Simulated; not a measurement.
{"series": "Paramagnetic pairs with S on a site of O in β-Ga₂O₃, at the charge -1", "what_changes": "its partner (a small v is a vacancy)", "about": "These values are gathered from the members' own records, and the series may have further members that aren't given here. A pair of members is compared in the methods that have both. The methods disagree on it if two put it in opposite orders, each by more than any stated margin, and it's otherwise too close to tell if one is within that margin. Signs are counted likewise. A percentage is null where the mean size is within the margin. Agreement between methods doesn't show that they're right.", "quantities": [{"quantity": "the principal hyperfine coupling of ⁶⁹Ga, for the shell and along the axis where it's largest in HSE06, in MHz", "methods_and_checks": ["These are calculated by DFT in VASP, in HSE06, a dielectric-dependent PBE0, r²SCAN and PBEsol, all at HSE06's static structure, with no spin–orbit coupling. Even in the hybrids, a small isotropic part can be off by tens of per cent or more for that reason, as each record's tests on radicals show. Each cell has one k-point. For the same spin density a coupling goes as 1/S. Against measured couplings, HSE06's median error in size was 7% for nuclei other than transition-metal guests' own, which passed our check, and 39% for those, which missed it: d³ and d⁵ ions were too small, and the d⁷ and d⁸ ions of Co, Ni and Cu too large."], "members": [{"member": "Fe_Ga, S = 2", "note": "on site 1 of O's 3 kinds (3 Ga at a mean 1.91 Å in the crystal) and site 2 of Ga's 2 kinds (6 O at a mean 2.00 Å in the crystal). In PBEsol this coupling differs between the one k-point and a mesh by 17% of the larger.", "HSE06": 11.4, "DD-PBE0": 11.1, "r²SCAN": 15.3, "PBEsol": 16.1}, {"member": "Li_Ga, S = 1/2", "note": "on site 1 of Ga's 2 kinds (4 O at a mean 1.84 Å in the crystal) and site 1 of O's 3 kinds (3 Ga at a mean 1.91 Å in the crystal); never the lowest charge", "HSE06": -73.5, "DD-PBE0": -73.6, "r²SCAN": -78.0, "PBEsol": -65.8}], "agreement": {"margin": 1.0, "all methods": {"on_each_member's_sign": {"agree": 2, "disagree": 0}, "on_each_pair's_order": {"agree": 1, "disagree": 0}}, "DD-PBE0 against HSE06": {"on_each_member's_sign": {"agree": 2, "disagree": 0}, "on_each_pair's_order": {"agree": 1, "disagree": 0}, "mean_difference": -0.2, "mean_absolute_difference_as_percent_of_the_mean_size": 0.5, "mean_absolute_difference_in_changes_between_members_as_percent_of_their_mean_size": 0.2}, "r²SCAN against HSE06": {"on_each_member's_sign": {"agree": 2, "disagree": 0}, "on_each_pair's_order": {"agree": 1, "disagree": 0}, "mean_difference": -0.3, "mean_absolute_difference_as_percent_of_the_mean_size": 9.9, "mean_absolute_difference_in_changes_between_members_as_percent_of_their_mean_size": 9.9}, "PBEsol against HSE06": {"on_each_member's_sign": {"agree": 2, "disagree": 0}, "on_each_pair's_order": {"agree": 1, "disagree": 0}, "mean_difference": 6.2, "mean_absolute_difference_as_percent_of_the_mean_size": 14.6, "mean_absolute_difference_in_changes_between_members_as_percent_of_their_mean_size": 3.5}}}, {"quantity": "the principal hyperfine coupling of ¹⁷O, for the shell and along the axis where it's largest in HSE06, in MHz", "methods_and_checks": ["These are calculated by DFT in VASP, in HSE06, a dielectric-dependent PBE0, r²SCAN and PBEsol, all at HSE06's static structure, with no spin–orbit coupling. Even in the hybrids, a small isotropic part can be off by tens of per cent or more for that reason, as each record's tests on radicals show. Each cell has one k-point. For the same spin density a coupling goes as 1/S. Against measured couplings, HSE06's median error in size was 7% for nuclei other than transition-metal guests' own, which passed our check, and 39% for those, which missed it: d³ and d⁵ ions were too small, and the d⁷ and d⁸ ions of Co, Ni and Cu too large."], "members": [{"member": "Fe_Ga, S = 2", "note": "on site 1 of O's 3 kinds (3 Ga at a mean 1.91 Å in the crystal) and site 2 of Ga's 2 kinds (6 O at a mean 2.00 Å in the crystal)", "HSE06": -16.8, "DD-PBE0": -16.7, "r²SCAN": -19.0, "PBEsol": -18.7}, {"member": "Li_Ga, S = 1/2", "note": "on site 1 of Ga's 2 kinds (4 O at a mean 1.84 Å in the crystal) and site 1 of O's 3 kinds (3 Ga at a mean 1.91 Å in the crystal); never the lowest charge", "HSE06": -40.2, "DD-PBE0": -39.6, "r²SCAN": -49.7, "PBEsol": -46.6}], "agreement": {"margin": 1.0, "all methods": {"on_each_member's_sign": {"agree": 2, "disagree": 0}, "on_each_pair's_order": {"agree": 1, "disagree": 0}}, "DD-PBE0 against HSE06": {"on_each_member's_sign": {"agree": 2, "disagree": 0}, "on_each_pair's_order": {"agree": 1, "disagree": 0}, "mean_difference": 0.35, "mean_absolute_difference_as_percent_of_the_mean_size": 1.2, "mean_absolute_difference_in_changes_between_members_as_percent_of_their_mean_size": 2.1}, "r²SCAN against HSE06": {"on_each_member's_sign": {"agree": 2, "disagree": 0}, "on_each_pair's_order": {"agree": 1, "disagree": 0}, "mean_difference": -5.85, "mean_absolute_difference_as_percent_of_the_mean_size": 20.5, "mean_absolute_difference_in_changes_between_members_as_percent_of_their_mean_size": 31.2}, "PBEsol against HSE06": {"on_each_member's_sign": {"agree": 2, "disagree": 0}, "on_each_pair's_order": {"agree": 1, "disagree": 0}, "mean_difference": -4.15, "mean_absolute_difference_as_percent_of_the_mean_size": 14.6, "mean_absolute_difference_in_changes_between_members_as_percent_of_their_mean_size": 19.2}}}]}